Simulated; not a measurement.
{"formula": "RbTiSe2S", "space_group": "P-1", "property": "Bader charges", "method": {"name": "r²SCAN+rVV10, with Bader's analysis of the density", "program": "our DFT code", "known_error": "In our tests on over 100 crystals, our DFT code's and VASP's mean charges of an element differed by 0.01 e in the median, and by about 0.3 e at most, in perchlorates, where our DFT code's match a calculation with all the electrons."}, "notes": ["Sites are numbered by element in the order of the structure's list, and are given only where an element's atoms differ by 0.05 e or more.", "A Bader charge is not an oxidation state: in a salt it's usually smaller, and in an alloy it also counts how the atoms share the space.", "Our own script averages the atoms' charges, and gives any maximum of the density on a bond between two like atoms of a non-metal or metalloid to those atoms."], "caution": "The crystal's structure or ground state is in some doubt; see the notes after the results.", "structure": {"cell": {"a": 6.408, "b": 6.434, "c": 7.959, "alpha": 92.83, "beta": 113.67, "gamma": 110.42}, "sites": [["Rb", "2i", 0.2395, 0.1641, 0.3915], ["Ti", "2i", 0.2178, 0.5121, 0.9357], ["Se", "2i", 0.1992, 0.6195, 0.6293], ["Se", "2i", 0.3354, 0.1966, 0.9702], ["S", "2i", 0.2168, 0.6653, 0.2057]], "relaxed_in": "r²SCAN+rVV10", "starting_structure": "a guess, made by putting other elements into another crystal's structure, and relaxing or resizing it with learned potentials"}, "values": {"mean_charges_e": {"Rb": 0.82, "Ti": 1.76, "Se": -0.76, "S": -1.06}, "charges_of_unlike_sites_e": {"Se1": -0.6, "Se2": -0.92}, "mean_basin_volumes_Å3": {"Rb": 28.0, "Ti": 10.1, "Se": 34.1, "S": 31.1}}, "ground_state": {"method": "r²SCAN+rVV10", "program": "our DFT code", "energy_above_hull_meV_per_atom": 14, "magnetic_order": "none"}, "notes_on_the_results": {"notes": ["The remaining notes are on the crystal's structure and ground state.", "The crystal's relaxation moved far from the starting structure.", "At its size, the gap in r²SCAN+rVV10 is typically 20 to 40% too narrow, by our tests, and can be under half the real one."]}, "run_times": {"this_property": ["Our DFT code, r²SCAN+rVV10 single point with Bader charges (10 atoms, 144 k-points): 19 s on 16 vCPUs (Intel Xeon)."]}}